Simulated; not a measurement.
{"material": "amorphous Mg₅₅Si₃₂Al₁₃ oxide", "family": "silicate, aluminate and oxynitride glasses", "design": {"Al": 13, "Mg": 55, "Sr": 0, "La": 0, "Y": 0, "Sc": 0, "Ta": 0, "Ti": 0, "nitrogen": 0}, "nominal_atomic_percent": {"Mg": 23.06, "Si": 13.42, "Al": 5.45, "O": 58.07}, "method": "One small cell of this glass, which a learned potential quenched from the melt. r²SCAN in the DFT code relaxed the atoms without spin, in a cell whose volume the potential had set, and HSE06 was run on the result. A gap lies between a cell's highest filled and lowest empty levels at Γ, so tail and defect states count. The formation energy is from the elements' crystals and O₂ and N₂ molecules, with no correction. The quench is many orders of magnitude faster than any real melt's, and the glass has no hydrogen or pores, so a deposited film may be denser or lighter. This composition may crystallise or unmix when it is really melted.", "check_against_measurements": "None of these values has been checked against measurements.", "atoms_in_the_cell": {"Al": 4, "Mg": 19, "O": 47, "Si": 11}, "shows_crystalline_order": false, "formation_energy_ev_per_atom": -2.945, "r2scan_gap_ev": 4.217, "hse06_gap_ev": 5.311, "relaxation": {"converged": true, "steps": 7, "energy_change_ev": -0.074, "largest_force_left_ev_per_angstrom": 0.015}, "structure_from_the_learned_potential": {"cubic_cell_side_angstrom": 9.952, "positions_angstrom": {"Al": [[9.18, 6.092, 5.347], [3.807, 3.815, 6.158], [0.742, 4.746, 0.126], [7.99, 3.851, 8.373]], "Mg": [[1.047, 6.845, 2.428], [6.214, 5.253, 6.787], [3.739, 8.401, 2.312], [5.302, 3.852, 9.447], [8.646, 8.649, 3.578], [2.206, 6.195, 7.314], [0.691, 9.314, 0.181], [1.427, 8.223, 5.112], [5.672, 1.769, 7.563], [6.486, 0.668, 4.012], [4.692, 1.227, 1.523], [1.193, 0.732, 6.295], [8.357, 6.525, 0.094], [7.738, 1.306, 0.372], [1.064, 3.236, 7.621], [5.729, 5.943, 2.071], [1.569, 3.964, 4.602], [5.352, 8.656, 8.96], [3.834, 8.704, 6.827]], "O": [[8.936, 2.864, 1.949], [1.097, 8.866, 7.074], [2.121, 5.44, 9.182], [3.217, 2.65, 4.91], [2.649, 7.194, 1.152], [7.417, 9.708, 2.414], [9.875, 5.852, 1.136], [6.453, 2.121, 1.905], [2.498, 0.146, 0.174], [8.393, 8.61, 7.046], [4.937, 3.666, 7.466], [3.735, 7.31, 8.589], [9.84, 7.148, 4.16], [5.091, 9.143, 1.141], [5.764, 8.101, 7.023], [7.737, 3.724, 6.583], [9.683, 4.061, 8.76], [3.038, 7.203, 5.709], [4.444, 0.695, 3.382], [9.948, 2.324, 6.11], [0.169, 6.531, 6.828], [2.183, 4.398, 6.51], [2.206, 8.79, 3.344], [7.094, 5.301, 8.771], [6.938, 4.602, 2.678], [7.502, 6.49, 5.813], [2.152, 1.695, 7.92], [2.984, 0.112, 5.61], [0.214, 9.848, 4.524], [4.547, 5.44, 0.47], [1.17, 1.389, 2.58], [7.006, 2.506, 8.947], [0.103, 8.892, 2.027], [7.802, 2.471, 4.219], [7.013, 7.28, 1.337], [1.347, 3.316, 0.9], [2.369, 5.554, 3.788], [5.392, 1.341, 5.645], [9.524, 4.444, 4.798], [7.107, 9.459, 9.713], [4.604, 6.962, 3.393], [7.128, 8.946, 4.826], [4.372, 0.254, 8.171], [9.707, 7.847, 9.168], [4.621, 5.177, 5.351], [4.164, 2.186, 9.833], [9.717, 1.14, 0.262]], "Si": [[3.672, 6.24, 4.501], [3.962, 1.166, 4.865], [7.116, 8.085, 6.165], [9.78, 7.986, 7.581], [3.196, 1.096, 9.032], [8.723, 3.146, 5.427], [0.357, 2.162, 1.366], [3.309, 6.376, 9.884], [0.973, 9.803, 3.076], [7.483, 3.13, 2.664], [6.723, 8.872, 1.237]]}}, "structure_relaxed_by_dft": {"cubic_cell_side_angstrom": 9.952, "positions_angstrom": {"Al": [[9.184, 6.092, 5.328], [3.814, 3.842, 6.179], [0.734, 4.722, 0.147], [8.004, 3.841, 8.381]], "Mg": [[1.016, 6.836, 2.415], [6.244, 5.227, 6.765], [3.713, 8.386, 2.296], [5.287, 3.871, 9.444], [8.632, 8.646, 3.538], [2.195, 6.214, 7.342], [0.706, 9.3, 0.183], [1.409, 8.219, 5.106], [5.665, 1.763, 7.594], [6.487, 0.678, 3.987], [4.668, 1.25, 1.531], [1.2, 0.73, 6.302], [8.354, 6.516, 0.079], [7.745, 1.297, 0.38], [1.089, 3.243, 7.638], [5.75, 5.955, 2.113], [1.591, 3.978, 4.612], [5.324, 8.648, 8.956], [3.843, 8.723, 6.79]], "O": [[8.891, 2.867, 1.858], [1.091, 8.864, 7.082], [2.127, 5.401, 9.203], [3.238, 2.676, 4.936], [2.616, 7.177, 1.161], [7.42, 9.734, 2.376], [9.848, 5.821, 1.144], [6.429, 2.139, 1.929], [2.507, 0.152, 0.197], [8.389, 8.591, 7.012], [4.959, 3.676, 7.464], [3.705, 7.298, 8.607], [9.839, 7.156, 4.147], [5.076, 9.13, 1.148], [5.762, 8.089, 7.012], [7.762, 3.712, 6.581], [9.691, 4.039, 8.772], [3.027, 7.21, 5.716], [4.453, 0.73, 3.395], [0.03, 2.329, 6.098], [0.159, 6.529, 6.823], [2.189, 4.42, 6.523], [2.218, 8.816, 3.361], [7.122, 5.307, 8.746], [6.967, 4.618, 2.731], [7.496, 6.481, 5.778], [2.157, 1.692, 7.932], [2.994, 0.144, 5.607], [0.215, 9.832, 4.535], [4.571, 5.467, 0.492], [1.115, 1.39, 2.596], [7.005, 2.511, 8.956], [0.111, 8.886, 2.038], [7.843, 2.461, 4.207], [7.01, 7.286, 1.325], [1.355, 3.296, 0.914], [2.372, 5.563, 3.791], [5.419, 1.339, 5.663], [9.548, 4.443, 4.79], [7.076, 9.454, 9.702], [4.6, 6.981, 3.403], [7.112, 8.932, 4.795], [4.352, 0.237, 8.166], [9.697, 7.84, 9.162], [4.627, 5.193, 5.358], [4.177, 2.183, 9.811], [9.723, 1.117, 0.247]], "Si": [[3.672, 6.246, 4.506], [3.987, 1.193, 4.881], [7.11, 8.071, 6.137], [9.773, 7.982, 7.576], [3.196, 1.089, 9.042], [8.751, 3.145, 5.423], [0.344, 2.147, 1.349], [3.298, 6.356, 9.908], [0.966, 9.799, 3.092], [7.485, 3.139, 2.657], [6.706, 8.873, 1.224]]}}, "run_times": ["a learned potential's quench at 7 K/ps in LAMMPS, 4 melts to a run, 4 runs (398 to 403 atoms): 3,314 to 5,033 s each on 4 vCPUs (AMD EPYC, Intel Xeon).", "a learned potential's quench of 6 small cells in LAMMPS (81 atoms): 218 s on 4 vCPUs (AMD EPYC).", "r²SCAN relaxation, 6 runs (79 to 81 atoms): 14 to 53 s each on 16 vCPUs (AMD EPYC, Intel Xeon).", "r²SCAN single point, 6 runs (79 to 81 atoms): 5 to 16 s each on 16 vCPUs (AMD EPYC, Intel Xeon).", "HSE06 single point, 6 runs (79 to 81 atoms): 11 to 43 s each on 16 vCPUs (AMD EPYC, Intel Xeon)."]}